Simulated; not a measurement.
{"series": "Thermal ALD on CoAl(110) from Co(Me-amd)2", "what_changes": "the co-reactant", "about": "These values are gathered from the members' own records, and the series may have further members that aren't given here. A pair of members is compared in the methods that have both. The methods disagree on it if two put it in opposite orders, each by more than any stated margin, and it's otherwise too close to tell if one is within that margin. Signs are counted likewise. A percentage is null where the mean size is within the margin. Agreement between methods doesn't show that they're right.", "quantities": [{"quantity": "the lowest temperature at which the film grows, limited or not, in K", "methods_and_checks": ["Our own mean-field simulations of thermal ALD on one face of the film, every 25 °C from 50 to 650 °C, with rate constants from plane-wave DFT: rev-vdW-DF2's structures and vibrations, and each functional's single points. Doses are 10 Pa of the precursor for 2 s and 100 Pa of each co-reactant for 10 s. optB88-vdW is close kin to rev-vdW-DF2, and RPBE has no dispersion, which can give a molecule a false barrier to landing. The model has only the film's own surface and buries free carbon only where a quantity says so, so it can miss the decomposition that ends a real window. It assumes that by-products never return, so that an uphill cycle can run, that a dose of Si or B limits itself, and that just one layer of a compound film can react in a cycle, and mixes freely. It also assumes that H and a co-reactant's own species don't crowd the precursor's, though in DFT's layers they do. Many windows rest on that, so a note gives rev-vdW-DF2's value with shared crowding where it differs. Each cycle has its own list of steps, whose choice can change a carbon-bearing precursor's growth hundreds of times, and decide whether there is any. A full layer can jam, since a step's products need their whole size in it, which can give a false lack of growth. Growth can be very sensitive to those sizes: making one residue 7% smaller cut one cycle's a hundredfold, and giving fragments that differ only in H their own sizes, in place of one, moved some onsets by over 200 K, in several functionals alike. Growth counts as the film's where it's near its composition, the precursor doesn't go on depositing with its residues, and no one foreign solid stays favoured, with over one atom a nm² of its foreign elements on the face, through all the doses (in unlimited growth, the precursor's) of the last cycle, or of most of the last ones where they swing. One usually is after some dose, so a real film may be impure. Growth doesn't count as self-limited where a longer dose of the precursor, or of a co-reactant with Al or Zn, was found to raise the deposit steeply, to several layers. All four functionals put every checked deposition from a halide, a carbonyl or RuO4 too far uphill, by about half of its enthalpy's mean size, so a lack of growth, or etching, may be false even where they agree. This model missed our pass mark against published processes (70% of each outcome right, and temperatures within 50 K, better than guessing their median and 75% in order). So did an earlier version, whose cases guided its changes. It ran at its own doses, on flat faces, and is fitted to no case, but wasn't built blind to any. Growth counted, self-limited or not, at any temperature that the paper tried, unless one foreign solid stayed favoured. The figures are rev-vdW-DF2's. Its new cases are too few for a pass. Of 6 processes that grew the metal, it grew it in 3, but all of those are just old cases with one more dose. In 6 that grew an oxide or a nitride, it grew no metal, but nothing else either. For 7 precursors, its temperatures of decomposition were a mean 219 K from the published ones (42% of the absolute temperature; +162 K with its sign), or 120 K (23%; +40 K) if their carbon can become graphite, against 85 K for guessing their median. Many of the published ones are only upper bounds, and one is disputed. On the old cases, which are no test of the changes, it grew the metal in 19 of the 24 that did (RPBE in 4, and rev-vdW-DF2 in 2 if every adsorbate crowds every other), and wrongly in 3 of the 11 that didn't. It was off by 78 K (16%; +58 K) in 18 lowest reported temperatures of growth, against 47 K for guessing, and by 267 K (50%; +255 K) in 8 of decomposition, or 126 K (24%; +37 K) with graphite, against 86 K. Temperatures outside 50 to 650 °C count as those ends, and without graphite 9 of the 15 precursors didn't decompose below 650 °C. Most of the processes that grew the metal burn the ligands of Ru, Rh or Ir, and none confirms the model's growth from a chloride, or of a silicide or an aluminide. The model also missed our pass mark on published processes for Co, Cu, Ni, Pt, W and four nitrides, with no silicide or aluminide among them. They were listed beforehand, but the model was then changed after runs on closely related cycles, and a few weren't calculated. In rev-vdW-DF2 it grew the metal in 13 of 15 that did (7 if every adsorbate crowds every other, and 4 in RPBE), though two of those were only a Cu precursor's own decomposition. The count stayed at 13 until more of nitrogen's steps were added, which made it 14, but that came after these results had been seen, so the gain is no test. It grew the metal in just 2 of 12 more that had been set aside as poorer tests. It grew a conducting nitride in 2 of 10 that did, and only from 450 °C. Of 28 that gave an oxide, another nitride or nothing, it wrongly grew the conductor in 11 (4 with that crowding), and nothing in 14. With O₂ or O₃ as the only co-reactant, all 12 processes of Co, Cu, Ni and W really gave oxides, but it gave the metal in 7. It was off by a mean 122 K (23% of the absolute temperature; +89 K with its sign) in 11 lowest reported temperatures of growth, most of all on the nitrides, against 79 K for guessing their median. In 11 temperatures of decomposition, many only bounds and none on Cu or Ni, it was off by 264 K (51%; +264 K), or 135 K (26%; +84 K) with graphite, against 66 K. Those figures count as 650 °C the 2 that didn't grow below that, and the 7 that didn't decompose (1 with graphite)."], "members": [{"member": "Al(C2H5)3", "note": "None up to 923 K in rev-vdW-DF2, r²SCAN+rVV10, optB88-vdW and RPBE. The precursor's carbon has no sink in the model's main runs, so any that stays shuts the face, and limits the growth by assumption. A lack of deposition by the precursor alone, or a window's upper end, is therefore no sign that it's stable. In the other limit, if its carbon can also become graphite with no barrier, which may be too easy, the precursor alone first goes on depositing at 150 °C in rev-vdW-DF2. Only bare C atoms and chains become graphite, so any other fragments can jam the face, and delay that by over 100 K. Each functional takes free Co(Me-amd)2 at its own lowest spin, with 1 unpaired electron in rev-vdW-DF2, but 3 in r²SCAN+rVV10. On the face they all began from rev-vdW-DF2's spin, so one that favours another may bind it too weakly, by up to several tenths of an eV."}, {"member": "Al(CH3)2Cl and then H2", "note": "None up to 923 K in RPBE. With shared crowding, 473 K. The cycles already deposit from 398 K in rev-vdW-DF2 (solid AlN), 448 K in r²SCAN+rVV10 (solid AlN) and 373 K in optB88-vdW (solid AlN), and only the favouring of that solid keeps this from counting. How much of it would form wasn't calculated. At 375 °C rev-vdW-DF2 favours solid C after Co(Me-amd)2, by 1.06 eV an atom; and C after Al(CH3)2Cl, by 1.17 eV an atom. The model keeps such atoms on top, for another dose to remove, so a real film may be less pure, or that solid. The precursor's carbon has no sink in the model's main runs, so any that stays shuts the face, and limits the growth by assumption. A lack of deposition by the precursor alone, or a window's upper end, is therefore no sign that it's stable. In the other limit, if its carbon can also become graphite with no barrier, which may be too easy, the precursor alone first goes on depositing at 150 °C in rev-vdW-DF2. Only bare C atoms and chains become graphite, so any other fragments can jam the face, and delay that by over 100 K. Each functional takes free Co(Me-amd)2 at its own lowest spin, with 1 unpaired electron in rev-vdW-DF2, but 3 in r²SCAN+rVV10. On the face they all began from rev-vdW-DF2's spin, so one that favours another may bind it too weakly, by up to several tenths of an eV. At 75 to 125 °C in optB88-vdW the cycles don't settle, but swing, and their mean is given. Such swings need the model's uniform layer, and may not be real.", "rev-vdW-DF2": 598.0, "r²SCAN+rVV10": 573.0, "optB88-vdW": 573.0}, {"member": "Al(CH3)3", "note": "None up to 923 K in rev-vdW-DF2, r²SCAN+rVV10, optB88-vdW and RPBE. The precursor's carbon has no sink in the model's main runs, so any that stays shuts the face, and limits the growth by assumption. A lack of deposition by the precursor alone, or a window's upper end, is therefore no sign that it's stable. In the other limit, if its carbon can also become graphite with no barrier, which may be too easy, the precursor alone first goes on depositing at 150 °C in rev-vdW-DF2. Only bare C atoms and chains become graphite, so any other fragments can jam the face, and delay that by over 100 K. Each functional takes free Co(Me-amd)2 at its own lowest spin, with 1 unpaired electron in rev-vdW-DF2, but 3 in r²SCAN+rVV10. On the face they all began from rev-vdW-DF2's spin, so one that favours another may bind it too weakly, by up to several tenths of an eV."}, {"member": "Al(CH3)3 and then H2", "note": "None up to 923 K in rev-vdW-DF2, r²SCAN+rVV10, optB88-vdW and RPBE. With shared crowding, 648 K. The cycles already deposit from 473 K in optB88-vdW (solid AlN), and only the favouring of that solid keeps this from counting. How much of it would form wasn't calculated. The precursor's carbon has no sink in the model's main runs, so any that stays shuts the face, and limits the growth by assumption. A lack of deposition by the precursor alone, or a window's upper end, is therefore no sign that it's stable. In the other limit, if its carbon can also become graphite with no barrier, which may be too easy, the precursor alone first goes on depositing at 150 °C in rev-vdW-DF2. Only bare C atoms and chains become graphite, so any other fragments can jam the face, and delay that by over 100 K. Each functional takes free Co(Me-amd)2 at its own lowest spin, with 1 unpaired electron in rev-vdW-DF2, but 3 in r²SCAN+rVV10. On the face they all began from rev-vdW-DF2's spin, so one that favours another may bind it too weakly, by up to several tenths of an eV. At 175 and 250 °C in optB88-vdW the cycles don't settle, but swing, and their mean is given. Such swings need the model's uniform layer, and may not be real. In rev-vdW-DF2 at 350 to 400 °C a dose converts or removes nearly all of the main solid in the one layer within reach, so with a deeper reach it might go on."}, {"member": "Al(CH3CH(CH2)CH3)3", "note": "None up to 923 K in rev-vdW-DF2, r²SCAN+rVV10, optB88-vdW and RPBE. The precursor's carbon has no sink in the model's main runs, so any that stays shuts the face, and limits the growth by assumption. A lack of deposition by the precursor alone, or a window's upper end, is therefore no sign that it's stable. In the other limit, if its carbon can also become graphite with no barrier, which may be too easy, the precursor alone first goes on depositing at 150 °C in rev-vdW-DF2. Only bare C atoms and chains become graphite, so any other fragments can jam the face, and delay that by over 100 K. Each functional takes free Co(Me-amd)2 at its own lowest spin, with 1 unpaired electron in rev-vdW-DF2, but 3 in r²SCAN+rVV10. On the face they all began from rev-vdW-DF2's spin, so one that favours another may bind it too weakly, by up to several tenths of an eV."}, {"member": "Al(N(CH3)2)3 and then H2", "note": "None up to 923 K in r²SCAN+rVV10 and RPBE. With shared crowding, none. The cycles already deposit from 473 K in rev-vdW-DF2 (solid AlN), 448 K in r²SCAN+rVV10 (solid AlN) and 473 K in optB88-vdW (solid AlN), and only the favouring of that solid keeps this from counting. How much of it would form wasn't calculated. At 375 °C rev-vdW-DF2 favours solid C after Co(Me-amd)2, by 1.07 eV an atom; and AlN after Al(N(CH3)2)3, by 1.19 eV an atom. The model keeps such atoms on top, for another dose to remove, so a real film may be less pure, or that solid. The precursor's carbon has no sink in the model's main runs, so any that stays shuts the face, and limits the growth by assumption. A lack of deposition by the precursor alone, or a window's upper end, is therefore no sign that it's stable. In the other limit, if its carbon can also become graphite with no barrier, which may be too easy, the precursor alone first goes on depositing at 150 °C in rev-vdW-DF2. Only bare C atoms and chains become graphite, so any other fragments can jam the face, and delay that by over 100 K. Each functional takes free Co(Me-amd)2 at its own lowest spin, with 1 unpaired electron in rev-vdW-DF2, but 3 in r²SCAN+rVV10. On the face they all began from rev-vdW-DF2's spin, so one that favours another may bind it too weakly, by up to several tenths of an eV. In rev-vdW-DF2 at 400 °C a dose converts or removes nearly all of the main solid in the one layer within reach, so with a deeper reach it might go on.", "rev-vdW-DF2": 648.0, "optB88-vdW": 648.0}, {"member": "AlCl3 and then H2", "note": "None up to 923 K in rev-vdW-DF2, r²SCAN+rVV10, optB88-vdW and RPBE. The precursor's carbon has no sink in the model's main runs, so any that stays shuts the face, and limits the growth by assumption. A lack of deposition by the precursor alone, or a window's upper end, is therefore no sign that it's stable. In the other limit, if its carbon can also become graphite with no barrier, which may be too easy, the precursor alone first goes on depositing at 150 °C in rev-vdW-DF2. Only bare C atoms and chains become graphite, so any other fragments can jam the face, and delay that by over 100 K. Each functional takes free Co(Me-amd)2 at its own lowest spin, with 1 unpaired electron in rev-vdW-DF2, but 3 in r²SCAN+rVV10. On the face they all began from rev-vdW-DF2's spin, so one that favours another may bind it too weakly, by up to several tenths of an eV."}, {"member": "AlH(CH3)2", "note": "None up to 923 K in rev-vdW-DF2, r²SCAN+rVV10, optB88-vdW and RPBE. The precursor's carbon has no sink in the model's main runs, so any that stays shuts the face, and limits the growth by assumption. A lack of deposition by the precursor alone, or a window's upper end, is therefore no sign that it's stable. In the other limit, if its carbon can also become graphite with no barrier, which may be too easy, the precursor alone first goes on depositing at 150 °C in rev-vdW-DF2. Only bare C atoms and chains become graphite, so any other fragments can jam the face, and delay that by over 100 K. Each functional takes free Co(Me-amd)2 at its own lowest spin, with 1 unpaired electron in rev-vdW-DF2, but 3 in r²SCAN+rVV10. On the face they all began from rev-vdW-DF2's spin, so one that favours another may bind it too weakly, by up to several tenths of an eV."}, {"member": "AlH3(N(CH3)3)", "note": "None up to 923 K in rev-vdW-DF2, r²SCAN+rVV10, optB88-vdW and RPBE. The precursor's carbon has no sink in the model's main runs, so any that stays shuts the face, and limits the growth by assumption. A lack of deposition by the precursor alone, or a window's upper end, is therefore no sign that it's stable. In the other limit, if its carbon can also become graphite with no barrier, which may be too easy, the precursor alone first goes on depositing at 150 °C in rev-vdW-DF2. Only bare C atoms and chains become graphite, so any other fragments can jam the face, and delay that by over 100 K. Each functional takes free Co(Me-amd)2 at its own lowest spin, with 1 unpaired electron in rev-vdW-DF2, but 3 in r²SCAN+rVV10. On the face they all began from rev-vdW-DF2's spin, so one that favours another may bind it too weakly, by up to several tenths of an eV. In rev-vdW-DF2 at 325 to 375 °C a dose converts or removes nearly all of the main solid in the one layer within reach, so with a deeper reach it might go on."}, {"member": "AlI3 and then H2", "note": "None up to 923 K in RPBE. At 375 °C rev-vdW-DF2 favours solid C after Co(Me-amd)2, by 1.06 eV an atom; and C after AlI3, by 1.06 eV an atom. The model keeps such atoms on top, for another dose to remove, so a real film may be less pure, or that solid. The precursor's carbon has no sink in the model's main runs, so any that stays shuts the face, and limits the growth by assumption. A lack of deposition by the precursor alone, or a window's upper end, is therefore no sign that it's stable. In the other limit, if its carbon can also become graphite with no barrier, which may be too easy, the precursor alone first goes on depositing at 150 °C in rev-vdW-DF2. Only bare C atoms and chains become graphite, so any other fragments can jam the face, and delay that by over 100 K. Each functional takes free Co(Me-amd)2 at its own lowest spin, with 1 unpaired electron in rev-vdW-DF2, but 3 in r²SCAN+rVV10. On the face they all began from rev-vdW-DF2's spin, so one that favours another may bind it too weakly, by up to several tenths of an eV.", "rev-vdW-DF2": 623.0, "r²SCAN+rVV10": 773.0, "optB88-vdW": 698.0}], "agreement": {"margin": 25.0, "all methods": {"on_each_member's_sign": {"agree": 3, "disagree": 0}, "on_each_pair's_order": {"agree": 1, "disagree": 0, "too_close_to_tell": 2}}, "optB88-vdW against rev-vdW-DF2": {"on_each_member's_sign": {"agree": 3, "disagree": 0}, "on_each_pair's_order": {"agree": 1, "disagree": 0, "too_close_to_tell": 2}, "mean_difference": 16.7, "mean_absolute_difference_as_percent_of_the_mean_size": 5.4, "mean_absolute_difference_in_changes_between_members_as_percent_of_their_mean_size": 200.0}, "r²SCAN+rVV10 against rev-vdW-DF2": {"on_each_member's_sign": {"agree": 2, "disagree": 0}, "on_each_pair's_order": {"agree": 0, "disagree": 0, "too_close_to_tell": 1}, "mean_difference": 62.5, "mean_absolute_difference_as_percent_of_the_mean_size": 14.3, "mean_absolute_difference_in_changes_between_members_as_percent_of_their_mean_size": null}}}, {"quantity": "the width of the film's window of self-limited growth up to 400 °C, in K (25 for each temperature in it)", "methods_and_checks": ["Our own mean-field simulations of thermal ALD on one face of the film, every 25 °C from 50 to 650 °C, with rate constants from plane-wave DFT: rev-vdW-DF2's structures and vibrations, and each functional's single points. Doses are 10 Pa of the precursor for 2 s and 100 Pa of each co-reactant for 10 s. optB88-vdW is close kin to rev-vdW-DF2, and RPBE has no dispersion, which can give a molecule a false barrier to landing. The model has only the film's own surface and buries free carbon only where a quantity says so, so it can miss the decomposition that ends a real window. It assumes that by-products never return, so that an uphill cycle can run, that a dose of Si or B limits itself, and that just one layer of a compound film can react in a cycle, and mixes freely. It also assumes that H and a co-reactant's own species don't crowd the precursor's, though in DFT's layers they do. Many windows rest on that, so a note gives rev-vdW-DF2's value with shared crowding where it differs. Each cycle has its own list of steps, whose choice can change a carbon-bearing precursor's growth hundreds of times, and decide whether there is any. A full layer can jam, since a step's products need their whole size in it, which can give a false lack of growth. Growth can be very sensitive to those sizes: making one residue 7% smaller cut one cycle's a hundredfold, and giving fragments that differ only in H their own sizes, in place of one, moved some onsets by over 200 K, in several functionals alike. Growth counts as the film's where it's near its composition, the precursor doesn't go on depositing with its residues, and no one foreign solid stays favoured, with over one atom a nm² of its foreign elements on the face, through all the doses (in unlimited growth, the precursor's) of the last cycle, or of most of the last ones where they swing. One usually is after some dose, so a real film may be impure. Growth doesn't count as self-limited where a longer dose of the precursor, or of a co-reactant with Al or Zn, was found to raise the deposit steeply, to several layers. All four functionals put every checked deposition from a halide, a carbonyl or RuO4 too far uphill, by about half of its enthalpy's mean size, so a lack of growth, or etching, may be false even where they agree. This model missed our pass mark against published processes (70% of each outcome right, and temperatures within 50 K, better than guessing their median and 75% in order). So did an earlier version, whose cases guided its changes. It ran at its own doses, on flat faces, and is fitted to no case, but wasn't built blind to any. Growth counted, self-limited or not, at any temperature that the paper tried, unless one foreign solid stayed favoured. The figures are rev-vdW-DF2's. Its new cases are too few for a pass. Of 6 processes that grew the metal, it grew it in 3, but all of those are just old cases with one more dose. In 6 that grew an oxide or a nitride, it grew no metal, but nothing else either. For 7 precursors, its temperatures of decomposition were a mean 219 K from the published ones (42% of the absolute temperature; +162 K with its sign), or 120 K (23%; +40 K) if their carbon can become graphite, against 85 K for guessing their median. Many of the published ones are only upper bounds, and one is disputed. On the old cases, which are no test of the changes, it grew the metal in 19 of the 24 that did (RPBE in 4, and rev-vdW-DF2 in 2 if every adsorbate crowds every other), and wrongly in 3 of the 11 that didn't. It was off by 78 K (16%; +58 K) in 18 lowest reported temperatures of growth, against 47 K for guessing, and by 267 K (50%; +255 K) in 8 of decomposition, or 126 K (24%; +37 K) with graphite, against 86 K. Temperatures outside 50 to 650 °C count as those ends, and without graphite 9 of the 15 precursors didn't decompose below 650 °C. Most of the processes that grew the metal burn the ligands of Ru, Rh or Ir, and none confirms the model's growth from a chloride, or of a silicide or an aluminide. The model also missed our pass mark on published processes for Co, Cu, Ni, Pt, W and four nitrides, with no silicide or aluminide among them. They were listed beforehand, but the model was then changed after runs on closely related cycles, and a few weren't calculated. In rev-vdW-DF2 it grew the metal in 13 of 15 that did (7 if every adsorbate crowds every other, and 4 in RPBE), though two of those were only a Cu precursor's own decomposition. The count stayed at 13 until more of nitrogen's steps were added, which made it 14, but that came after these results had been seen, so the gain is no test. It grew the metal in just 2 of 12 more that had been set aside as poorer tests. It grew a conducting nitride in 2 of 10 that did, and only from 450 °C. Of 28 that gave an oxide, another nitride or nothing, it wrongly grew the conductor in 11 (4 with that crowding), and nothing in 14. With O₂ or O₃ as the only co-reactant, all 12 processes of Co, Cu, Ni and W really gave oxides, but it gave the metal in 7. It was off by a mean 122 K (23% of the absolute temperature; +89 K with its sign) in 11 lowest reported temperatures of growth, most of all on the nitrides, against 79 K for guessing their median. In 11 temperatures of decomposition, many only bounds and none on Cu or Ni, it was off by 264 K (51%; +264 K), or 135 K (26%; +84 K) with graphite, against 66 K. Those figures count as 650 °C the 2 that didn't grow below that, and the 7 that didn't decompose (1 with graphite)."], "members": [{"member": "Al(C2H5)3", "note": "The precursor's carbon has no sink in the model's main runs, so any that stays shuts the face, and limits the growth by assumption. A lack of deposition by the precursor alone, or a window's upper end, is therefore no sign that it's stable. In the other limit, if its carbon can also become graphite with no barrier, which may be too easy, the precursor alone first goes on depositing at 150 °C in rev-vdW-DF2. Only bare C atoms and chains become graphite, so any other fragments can jam the face, and delay that by over 100 K. Each functional takes free Co(Me-amd)2 at its own lowest spin, with 1 unpaired electron in rev-vdW-DF2, but 3 in r²SCAN+rVV10. On the face they all began from rev-vdW-DF2's spin, so one that favours another may bind it too weakly, by up to several tenths of an eV.", "rev-vdW-DF2": 0.0, "r²SCAN+rVV10": 0.0, "optB88-vdW": 0.0, "RPBE": 0.0}, {"member": "Al(CH3)2Cl and then H2", "note": "With shared crowding, 225 K. The precursor's own deposition leaves 0 K of rev-vdW-DF2's window if its carbon can also become graphite with no barrier. At 375 °C rev-vdW-DF2 favours solid C after Co(Me-amd)2, by 1.06 eV an atom; and C after Al(CH3)2Cl, by 1.17 eV an atom. The model keeps such atoms on top, for another dose to remove, so a real film may be less pure, or that solid. The precursor's carbon has no sink in the model's main runs, so any that stays shuts the face, and limits the growth by assumption. A lack of deposition by the precursor alone, or a window's upper end, is therefore no sign that it's stable. In the other limit, if its carbon can also become graphite with no barrier, which may be too easy, the precursor alone first goes on depositing at 150 °C in rev-vdW-DF2. Only bare C atoms and chains become graphite, so any other fragments can jam the face, and delay that by over 100 K. Each functional takes free Co(Me-amd)2 at its own lowest spin, with 1 unpaired electron in rev-vdW-DF2, but 3 in r²SCAN+rVV10. On the face they all began from rev-vdW-DF2's spin, so one that favours another may bind it too weakly, by up to several tenths of an eV. At 75 to 125 °C in optB88-vdW the cycles don't settle, but swing, and their mean is given. Such swings need the model's uniform layer, and may not be real.", "rev-vdW-DF2": 100.0, "r²SCAN+rVV10": 125.0, "optB88-vdW": 125.0, "RPBE": 0.0}, {"member": "Al(CH3)3", "note": "The precursor's carbon has no sink in the model's main runs, so any that stays shuts the face, and limits the growth by assumption. A lack of deposition by the precursor alone, or a window's upper end, is therefore no sign that it's stable. In the other limit, if its carbon can also become graphite with no barrier, which may be too easy, the precursor alone first goes on depositing at 150 °C in rev-vdW-DF2. Only bare C atoms and chains become graphite, so any other fragments can jam the face, and delay that by over 100 K. Each functional takes free Co(Me-amd)2 at its own lowest spin, with 1 unpaired electron in rev-vdW-DF2, but 3 in r²SCAN+rVV10. On the face they all began from rev-vdW-DF2's spin, so one that favours another may bind it too weakly, by up to several tenths of an eV.", "rev-vdW-DF2": 0.0, "r²SCAN+rVV10": 0.0, "optB88-vdW": 0.0, "RPBE": 0.0}, {"member": "Al(CH3)3 and then H2", "note": "With shared crowding, 50 K. The precursor's carbon has no sink in the model's main runs, so any that stays shuts the face, and limits the growth by assumption. A lack of deposition by the precursor alone, or a window's upper end, is therefore no sign that it's stable. In the other limit, if its carbon can also become graphite with no barrier, which may be too easy, the precursor alone first goes on depositing at 150 °C in rev-vdW-DF2. Only bare C atoms and chains become graphite, so any other fragments can jam the face, and delay that by over 100 K. Each functional takes free Co(Me-amd)2 at its own lowest spin, with 1 unpaired electron in rev-vdW-DF2, but 3 in r²SCAN+rVV10. On the face they all began from rev-vdW-DF2's spin, so one that favours another may bind it too weakly, by up to several tenths of an eV. At 175 and 250 °C in optB88-vdW the cycles don't settle, but swing, and their mean is given. Such swings need the model's uniform layer, and may not be real. In rev-vdW-DF2 at 350 to 400 °C a dose converts or removes nearly all of the main solid in the one layer within reach, so with a deeper reach it might go on.", "rev-vdW-DF2": 0.0, "r²SCAN+rVV10": 0.0, "optB88-vdW": 0.0, "RPBE": 0.0}, {"member": "Al(CH3CH(CH2)CH3)3", "note": "The precursor's carbon has no sink in the model's main runs, so any that stays shuts the face, and limits the growth by assumption. A lack of deposition by the precursor alone, or a window's upper end, is therefore no sign that it's stable. In the other limit, if its carbon can also become graphite with no barrier, which may be too easy, the precursor alone first goes on depositing at 150 °C in rev-vdW-DF2. Only bare C atoms and chains become graphite, so any other fragments can jam the face, and delay that by over 100 K. Each functional takes free Co(Me-amd)2 at its own lowest spin, with 1 unpaired electron in rev-vdW-DF2, but 3 in r²SCAN+rVV10. On the face they all began from rev-vdW-DF2's spin, so one that favours another may bind it too weakly, by up to several tenths of an eV.", "rev-vdW-DF2": 0.0, "r²SCAN+rVV10": 0.0, "optB88-vdW": 0.0, "RPBE": 0.0}, {"member": "Al(N(CH3)2)3 and then H2", "note": "With shared crowding, 0 K. The precursor's own deposition leaves 0 K of rev-vdW-DF2's window if its carbon can also become graphite with no barrier. At 375 °C rev-vdW-DF2 favours solid C after Co(Me-amd)2, by 1.07 eV an atom; and AlN after Al(N(CH3)2)3, by 1.19 eV an atom. The model keeps such atoms on top, for another dose to remove, so a real film may be less pure, or that solid. The precursor's carbon has no sink in the model's main runs, so any that stays shuts the face, and limits the growth by assumption. A lack of deposition by the precursor alone, or a window's upper end, is therefore no sign that it's stable. In the other limit, if its carbon can also become graphite with no barrier, which may be too easy, the precursor alone first goes on depositing at 150 °C in rev-vdW-DF2. Only bare C atoms and chains become graphite, so any other fragments can jam the face, and delay that by over 100 K. Each functional takes free Co(Me-amd)2 at its own lowest spin, with 1 unpaired electron in rev-vdW-DF2, but 3 in r²SCAN+rVV10. On the face they all began from rev-vdW-DF2's spin, so one that favours another may bind it too weakly, by up to several tenths of an eV. In rev-vdW-DF2 at 400 °C a dose converts or removes nearly all of the main solid in the one layer within reach, so with a deeper reach it might go on.", "rev-vdW-DF2": 25.0, "r²SCAN+rVV10": 0.0, "optB88-vdW": 50.0, "RPBE": 0.0}, {"member": "AlCl3 and then H2", "note": "The precursor's carbon has no sink in the model's main runs, so any that stays shuts the face, and limits the growth by assumption. A lack of deposition by the precursor alone, or a window's upper end, is therefore no sign that it's stable. In the other limit, if its carbon can also become graphite with no barrier, which may be too easy, the precursor alone first goes on depositing at 150 °C in rev-vdW-DF2. Only bare C atoms and chains become graphite, so any other fragments can jam the face, and delay that by over 100 K. Each functional takes free Co(Me-amd)2 at its own lowest spin, with 1 unpaired electron in rev-vdW-DF2, but 3 in r²SCAN+rVV10. On the face they all began from rev-vdW-DF2's spin, so one that favours another may bind it too weakly, by up to several tenths of an eV.", "rev-vdW-DF2": 0.0, "r²SCAN+rVV10": 0.0, "optB88-vdW": 0.0, "RPBE": 0.0}, {"member": "AlH(CH3)2", "note": "The precursor's carbon has no sink in the model's main runs, so any that stays shuts the face, and limits the growth by assumption. A lack of deposition by the precursor alone, or a window's upper end, is therefore no sign that it's stable. In the other limit, if its carbon can also become graphite with no barrier, which may be too easy, the precursor alone first goes on depositing at 150 °C in rev-vdW-DF2. Only bare C atoms and chains become graphite, so any other fragments can jam the face, and delay that by over 100 K. Each functional takes free Co(Me-amd)2 at its own lowest spin, with 1 unpaired electron in rev-vdW-DF2, but 3 in r²SCAN+rVV10. On the face they all began from rev-vdW-DF2's spin, so one that favours another may bind it too weakly, by up to several tenths of an eV.", "rev-vdW-DF2": 0.0, "r²SCAN+rVV10": 0.0, "optB88-vdW": 0.0, "RPBE": 0.0}, {"member": "AlH3(N(CH3)3)", "note": "The precursor's carbon has no sink in the model's main runs, so any that stays shuts the face, and limits the growth by assumption. A lack of deposition by the precursor alone, or a window's upper end, is therefore no sign that it's stable. In the other limit, if its carbon can also become graphite with no barrier, which may be too easy, the precursor alone first goes on depositing at 150 °C in rev-vdW-DF2. Only bare C atoms and chains become graphite, so any other fragments can jam the face, and delay that by over 100 K. Each functional takes free Co(Me-amd)2 at its own lowest spin, with 1 unpaired electron in rev-vdW-DF2, but 3 in r²SCAN+rVV10. On the face they all began from rev-vdW-DF2's spin, so one that favours another may bind it too weakly, by up to several tenths of an eV. In rev-vdW-DF2 at 325 to 375 °C a dose converts or removes nearly all of the main solid in the one layer within reach, so with a deeper reach it might go on.", "rev-vdW-DF2": 0.0, "r²SCAN+rVV10": 0.0, "optB88-vdW": 0.0, "RPBE": 0.0}, {"member": "AlI3 and then H2", "note": "The precursor's own deposition leaves 0 K of rev-vdW-DF2's window if its carbon can also become graphite with no barrier. At 375 °C rev-vdW-DF2 favours solid C after Co(Me-amd)2, by 1.06 eV an atom; and C after AlI3, by 1.06 eV an atom. The model keeps such atoms on top, for another dose to remove, so a real film may be less pure, or that solid. The precursor's carbon has no sink in the model's main runs, so any that stays shuts the face, and limits the growth by assumption. A lack of deposition by the precursor alone, or a window's upper end, is therefore no sign that it's stable. In the other limit, if its carbon can also become graphite with no barrier, which may be too easy, the precursor alone first goes on depositing at 150 °C in rev-vdW-DF2. Only bare C atoms and chains become graphite, so any other fragments can jam the face, and delay that by over 100 K. Each functional takes free Co(Me-amd)2 at its own lowest spin, with 1 unpaired electron in rev-vdW-DF2, but 3 in r²SCAN+rVV10. On the face they all began from rev-vdW-DF2's spin, so one that favours another may bind it too weakly, by up to several tenths of an eV.", "rev-vdW-DF2": 75.0, "r²SCAN+rVV10": 0.0, "optB88-vdW": 0.0, "RPBE": 0.0}], "agreement": {"margin": 25.0, "all methods but RPBE": {"on_each_member's_sign": {"agree": 1, "disagree": 0, "too_close_to_tell": 9}, "on_each_pair's_order": {"agree": 8, "disagree": 1, "too_close_to_tell": 36}}, "all methods": {"on_each_member's_sign": {"agree": 0, "disagree": 0, "too_close_to_tell": 10}, "on_each_pair's_order": {"agree": 0, "disagree": 1, "too_close_to_tell": 44}}, "r²SCAN+rVV10 against rev-vdW-DF2": {"on_each_member's_sign": {"agree": 1, "disagree": 0, "too_close_to_tell": 9}, "on_each_pair's_order": {"agree": 8, "disagree": 0, "too_close_to_tell": 37}, "mean_difference": -7.5, "mean_absolute_difference_as_percent_of_the_mean_size": null, "mean_absolute_difference_in_changes_between_members_as_percent_of_their_mean_size": 69.4}, "optB88-vdW against rev-vdW-DF2": {"on_each_member's_sign": {"agree": 1, "disagree": 0, "too_close_to_tell": 9}, "on_each_pair's_order": {"agree": 8, "disagree": 1, "too_close_to_tell": 36}, "mean_difference": -2.5, "mean_absolute_difference_as_percent_of_the_mean_size": null, "mean_absolute_difference_in_changes_between_members_as_percent_of_their_mean_size": 69.4}, "RPBE against rev-vdW-DF2": {"on_each_member's_sign": {"agree": 0, "disagree": 0, "too_close_to_tell": 10}, "on_each_pair's_order": {"agree": 0, "disagree": 0, "too_close_to_tell": 45}, "mean_difference": -20.0, "mean_absolute_difference_as_percent_of_the_mean_size": null, "mean_absolute_difference_in_changes_between_members_as_percent_of_their_mean_size": 100.0}}}]}